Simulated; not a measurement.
{"reaction": "NH3 + Si(OH)3(Si(OH)3) → SiH(OH)3 + Si(OH)3(NH2)", "site": "Si(OH)3(Si(OH)3) stands for an oxygen vacancy, which is an Si–Si bond. The surface is silica.", "what": "Exchange. It breaks H–N and Si–Si, and makes H–Si and Si–N.", "about": "In area-selective deposition, unwanted growth often starts at a few sites or flaws of the surface that should stay bare. This is one first reaction at such a site, of a precursor, a fragment of one, an inhibitor, a co-reactant or a by-product. The second reactant is a small molecule that stands for one site of a surface, and its other groups only cap the bonds that would go on into the solid. It's free in the gas, so it lacks the solid's stiffness, crowding and neighbouring sites, and a cap that bends round and binds can set a value or a trend. Each molecule is taken as a monomer, though some dimerise, as many of Al's do. The entropies and rates are those of two free molecules, so they don't give a chance of sticking to a surface. The reaction was listed by rule, so the same pair may react faster in another way, and its molecules may never have been made. A complex may be held by a cap, and needn't be the lowest. Formulas show which atoms were joined at the start, and no multiple bonds.", "method": {"program": "PySCF 2.15.1, in Gaussian basis sets with density fitting. Elements beyond Kr have scalar-relativistic core potentials, and lighter ones no relativity.", "search": "The learned potential OrbMol-v2 searched each molecule's shapes, conformers and spins. It sought the path from random guesses with the bonds half made, and by drawing the free molecules together, and followed each saddle down on both sides. Isomers of one complex are taken to interconvert freely.", "structures": "The lowest few forms of each molecule and the lowest path's saddles were relaxed in ωB97X-D3(BJ), in def2-TZVP with def2-SVP on C and H. So were that path's intermediates, and the reactants' complex and the deepest one where the potential binds them by over 34 kJ/mol, in one whole spin. That functional also gave the harmonic vibrations (by finite differences), the dipoles, the Mayer bond orders and the Hirshfeld charges, whose free atoms are spherical, spin-restricted Hartree–Fock ones.", "energies": "Single points on those structures in def2-TZVPD, with no counterpoise correction. ωB97M-V is the main method, and each molecule has the spin that is lowest in it. Open shells are unrestricted, and so is a singlet saddle, pair's complex or molecule with a partly filled d shell, where ωB97X-D3(BJ) finds that lower. Those states were tested for stability only in that functional, from which the others start. The d⁰ molecules of Cr, Ru and Os were tested too, unless a doubt says otherwise, but are taken as open shells only where all four functionals prefer that by 8 kJ/mol or more, since exact exchange favours it. Other singlet molecules are restricted and untested. r²SCAN has no exact exchange, and usually puts barriers too low. Spin–orbit coupling is left out, but for the levels of free O, OH and halogen atoms, which are from separate first-order PBE0 runs in our DFT code.", "CCSD(T)": "On restricted Hartree–Fock orbitals with a frozen core, in def2-TZVPP, plus MP2's change on going to def2-QZVPP. It isn't extrapolated to a complete basis. Transition metals' outer s and p shells, and the d shells of Ga to Br and In to I, are correlated in these valence bases with no counterpoise correction, which overbinds their saddles and complexes (by up to 26 kJ/mol, or 39%, in a few tests in MP2).", "thermal_terms": "Ideal gases at 1 bar, of rigid rotors with unscaled harmonic vibrations, each in one conformer. The entropy of modes under about 100 cm⁻¹ is damped by Grimme's formula. All the methods share these terms.", "rates": "Transition-state theory from the free reactants over each saddle, with Eckart's tunnelling. That is in series with their meeting, as hard spheres 5 Å across, and with the products' parting, by detailed balance with such a meeting (or for a single product, with its falling apart at kT/h). They're forward rates, in the limit of high pressure, with any complex in a steady state. An error of 10 kJ/mol changes one eightfold at 300 °C. The shared entropies' error can be tenfold too, and isn't in the spread."}, "known_errors": ["Against measurements on small molecules, ωB97M-V missed three of our five marks. Its reaction enthalpies are off by 7 kJ/mol on average (8%) in 27 cases with no transition metal, which passed, and by 20 (24%) in 14 with one, which missed. Its 16 rates of abstraction are off threefold on average, which passed. Its 12 other rates are off twentyfold, and their changes between like cases by 106%, which missed. The worst are its only two of transition metals: Ti(NMe2)4 with NH3 is ten million times too slow, for no known reason, and Fe(CO)4 with H2, which changes spin, 20,000 times too fast. Its 20 activation energies are off by 7 kJ/mol (42%), which missed. In that order CCSD(T), which lacks that Ti case, is off by 6%, 16%, elevenfold, eightfold and 21%. Four more cases have no calculated rate. Nearly all the rates are of silanes and germanes, and none is of Mo, W, Ru, Rh or Ir, nor of an exchange between centres, a silylation, an addition to an oxo or a transfer of O.", "In 47 random cases with a rate, most of them small, a separate search from other random starts gave one over ten times higher in 1 (2%), by 300,000 times, and over ten times lower in 2.", "DFT refines only the potential's lowest saddle for a stage, unless that fails. ", "No site's model was checked against a measurement on a surface. So a small difference between two sites may be chance."], "molecules": {"NH3": {"spin": "singlet", "reacting_bonds": ["H–N 1.01 Å, order 1.00"], "dipole_D": 1.7, "symmetry_number": 3}, "Si(OH)3(Si(OH)3)": {"spin": "singlet", "reacting_bonds": ["Si–Si 2.32 Å, order 0.88"], "charges_e": ["Si +0.42"], "dipole_D": 0.12, "symmetry_number": 2}, "SiH(OH)3": {"spin": "singlet", "reacting_bonds": ["H–Si 1.48 Å, order 0.96"], "dipole_D": 1.63, "symmetry_number": 1}, "Si(OH)3(NH2)": {"spin": "singlet", "reacting_bonds": ["Si–N 1.70 Å, order 1.23"], "charges_e": ["Si +0.54"], "dipole_D": 1.05, "symmetry_number": 1}}, "reaction_enthalpy_at_298_K_kJ_mol": {"ωB97M-V": -95.9, "PW6B95-D3(BJ)": -87.4, "PBE0-D3(BJ)": -79.8, "r²SCAN-D4": -89.1, "CCSD(T)": -94.5, "range": "16.1 kJ/mol, 18% of their mean size", "signs": "agree"}, "of_which_zero_point_kJ_mol": -1.8, "reaction_entropy_at_298_K_J_mol_K": 35.2, "ωB97M-V_reaction_free_energy_at_1_bar_kJ_mol": {"100 °C": -109.6, "200 °C": -114.1, "300 °C": -118.6, "400 °C": -123.3}, "paths": [{"whole_spin": "singlet", "tries": 272, "path": "The lowest found. A lower one may exist.", "stages": [{"saddle_between": "the reactants' complex and an intermediate that of the reacting bonds has only the old H–N and the new Si–N, by descents on the potential, whose saddle is like this one", "imaginary_mode_cm-1": "129i", "enthalpy_over_the_free_reactants_at_298_K_kJ_mol": {"ωB97M-V": 74.1, "PW6B95-D3(BJ)": 79.6, "PBE0-D3(BJ)": 75.1, "r²SCAN-D4": 78.0, "CCSD(T)": 87.7, "range": "13.6 kJ/mol, 17% of their mean size", "signs": "agree"}, "of_which_zero_point_kJ_mol": 15.4, "entropy_at_298_K_J_mol_K": -168.2, "parting": ["H–N 1.05 Å, order 0.89", "Si–Si 3.03 Å, order 0.43"], "forming": ["H–Si 2.57 Å, order 0.00", "Si–N 1.87 Å, order 0.77"], "other_bonds_between_the_two": ["H–O 1.72 Å, order 0.13"], "charge_on_the_first_reactants_atoms_e": 0.36, "structure_Å": "N 0.00 0.00 0.00; H -0.73 -0.03 -0.74; H -0.44 -0.26 0.88; H 0.75 -0.67 -0.18; O 2.14 1.09 0.78; H 2.78 1.71 1.12; Si 0.74 1.72 0.16; O 0.13 2.59 1.40; H -0.74 2.90 1.11; O 1.15 2.30 -1.29; H 0.46 2.70 -1.86; Si -1.94 2.20 -1.17; O -1.20 2.89 -2.53; H -1.73 3.52 -3.03; O -3.48 2.84 -1.39; H -4.07 2.80 -0.63; O -2.08 0.54 -1.64; H -2.45 0.38 -2.52"}, {"no_saddle_in_DFT": "The potential has one between an intermediate and the products' complex. DFT converged no saddle from it.", "electronic_energy_of_the_potentials_saddle_over_the_free_reactants_kJ_mol": {"ωB97M-V": 49.5, "PW6B95-D3(BJ)": 56.8, "PBE0-D3(BJ)": 46.1, "r²SCAN-D4": 43.5, "range": "13.3 kJ/mol, 27% of their mean size", "signs": "agree"}}], "lowest_complexes_found": [{"what": "the products' complex", "enthalpy_over_the_free_reactants_at_298_K_kJ_mol": {"ωB97M-V": -142.8, "PW6B95-D3(BJ)": -130.9, "PBE0-D3(BJ)": -130.6, "r²SCAN-D4": -140.1, "range": "12.2 kJ/mol, 9% of their mean size", "signs": "agree"}, "entropy_at_298_K_J_mol_K": -152.8, "parting": ["H–N 4.60 Å, order 0.00", "Si–Si 4.17 Å, order 0.00"], "forming": ["H–Si 1.47 Å, order 0.97", "Si–N 1.72 Å, order 1.13"], "charge_on_the_first_reactants_atoms_e": -0.1}, {"what": "the reactants' complex", "enthalpy_over_the_free_reactants_at_298_K_kJ_mol": {"ωB97M-V": -40.1, "PW6B95-D3(BJ)": -38.1, "PBE0-D3(BJ)": -45.1, "r²SCAN-D4": -43.7, "range": "7.0 kJ/mol, 17% of their mean size", "signs": "agree"}, "entropy_at_298_K_J_mol_K": -130.8, "parting": ["H–N 1.02 Å, order 0.99", "Si–Si 2.33 Å, order 0.87"], "forming": ["H–Si 3.31 Å, order 0.00", "Si–N 3.71 Å, order 0.00"], "charge_on_the_first_reactants_atoms_e": 0.12}]}], "rates": {"°C": [100, 200, 300, 400], "log10_rate_constant_cm3_per_molecule_and_s": {"ωB97M-V": [-25.6, -23.2, -21.6, -20.5], "PW6B95-D3(BJ)": [-26.3, -23.8, -22.1, -21.0], "PBE0-D3(BJ)": [-25.7, -23.3, -21.7, -20.6], "r²SCAN-D4": [-26.1, -23.6, -22.0, -20.8], "CCSD(T)": [-27.5, -24.7, -22.9, -21.6], "range": [1.9, 1.5, 1.3, 1.1]}, "ωB97M-V_log10_chance_per_collision": [-16.3, -14.0, -12.5, -11.4], "ωB97M-V_limited_at_300_°C_by": "a saddle", "ωB97M-V_tunnelling_factor_at_the_highest_saddle": [1.0, 1.0, 1.0, 1.0]}, "doubts": ["Some of these results are doubtful; see the notes after them."], "notes_on_the_results": {"doubts": ["The highest saddle is also held by another of the model's groups (H–O 1.72 Å, order 0.13). Unless that is a neighbouring group of the site itself, a surface may not offer it, so the saddle may lie too low.", "A stage of the singlet path has no saddle in DFT, and its rate takes that stage to be no bottleneck."]}, "run_times": ["search over shapes, conformers and spins, with the learned potential OrbMol-v2, 4 runs (4 to 14 atoms): 12 to 56 s each on 4 vCPUs (AMD EPYC, Intel Xeon).", "ωB97X-D3(BJ) relaxations and vibrations, and single points in four functionals, in PySCF, 2 runs (4 to 8 atoms): 16 to 155 s each on 4 vCPUs (AMD EPYC, Intel Xeon).", "ωB97X-D3(BJ) relaxations and vibrations, and single points in four functionals, in PySCF, 2 runs (10 to 14 atoms): 210 to 511 s each on 8 vCPUs (AMD EPYC).", "search for a reaction's path, with the learned potential OrbMol-v2, 2 runs (18 atoms): 570 to 951 s each on 16 vCPUs (AMD EPYC).", "ωB97X-D3(BJ) saddle search and vibrations, and single points in four functionals, in PySCF, 2 runs (18 atoms): 888 to 6,935 s each on 16 vCPUs (AMD EPYC).", "ωB97X-D3(BJ) relaxation of a complex, its vibrations, and single points in four functionals, in PySCF, 3 runs (18 atoms): 861 to 2,421 s each on 16 vCPUs (AMD EPYC, Intel Xeon).", "CCSD(T) in a triple-zeta basis, and MP2 in that and a quadruple-zeta one, in PySCF (18 atoms): 3,695 s on 32 vCPUs (AMD EPYC).", "CCSD(T) in a triple-zeta basis, and MP2 in that and a quadruple-zeta one, in PySCF (4 atoms): 8 s on 4 vCPUs (AMD EPYC).", "CCSD(T) in a triple-zeta basis, and MP2 in that and a quadruple-zeta one, in PySCF (14 atoms): 1,543 s on 16 vCPUs (AMD EPYC).", "CCSD(T) in a triple-zeta basis, and MP2 in that and a quadruple-zeta one, in PySCF, 2 runs (8 to 10 atoms): 144 to 327 s each on 8 vCPUs (AMD EPYC)."]}